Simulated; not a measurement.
{"formula": "TiMo2GaC2", "space_group": "P6_3/mmc", "property": "plasma frequency and Fermi velocity", "method": {"name": "r²SCAN", "program": "The DFT code and BoltzTraP2 26.3.1", "known_error": "In our tests on 28 metals, its plasma frequencies missed the measured ones by 13% in the median and were mostly too high, most of all in the magnets Fe and FeSn, at 1.7 and 2.6 times the measured."}, "notes": ["BoltzTraP2 interpolated the bands from 5400 irreducible k-points. The sums over the Fermi surface are at 300 K, without spin–orbit coupling. The plasma frequency is Drude's, unscreened. All electrons are taken to have one mean free path λ, which isn't calculated. Correlations that make electrons heavier are left out."], "structure": {"cell": {"a": 2.996, "c": 18.567}, "sites": [["Ti", "2a", 0, 0, 0], ["Mo", "4f", "1/3", "2/3", 0.1346], ["Ga", "2b", 0, 0, 0.25], ["C", "4f", "1/3", "2/3", 0.5689]], "relaxed_in": "r²SCAN", "starting_structure": "a guess, made by putting other elements into another crystal's structure, and relaxing or resizing it with learned potentials"}, "values": {"plasma_frequency_eV": 3.34, "rms_fermi_velocity_1e5_m_per_s": 3.44, "resistivity_times_mean_free_path_1e-16_ohm_m2": 16.2, "lowest_plasma_frequency_eV": 2.09, "highest_plasma_frequency_eV": 3.82, "resistivity_times_mean_free_path_along_best_axis_1e-16_ohm_m2": 12.4, "resistivity_times_mean_free_path_along_worst_axis_1e-16_ohm_m2": 41.9}, "ground_state": {"method": "r²SCAN", "program": "dft", "energy_above_hull_meV_per_atom": 0, "magnetic_order": "none"}, "notes_on_the_results": {"notes": ["The plasma frequency is 3.82 eV in the ab plane and 2.09 along c, with a root mean square of 3.34. On their own k-mesh, these sums have 0.44 states per eV and atom at the Fermi level.", "The resistivity times λ is 12.4 × 10⁻¹⁶ Ω m² in the ab plane and 41.9 along c, with a harmonic mean of 16.2."]}, "run_times": {"this_property": ["r²SCAN single point with band energies (12 atoms, 507 k-points, bands at 60 k-points): 15 s on 4 vCPUs (AMD EPYC).", "r²SCAN single point with band energies, 14 runs (12 atoms, 507 k-points): from 9 s (bands at 156 k-points) to 26 s (bands at 1,350 k-points) on 16 vCPUs (AMD EPYC), summing to 3.9 min.", "BoltzTraP2, band interpolation and Boltzmann transport, 5 runs (12 atoms, 8 bands): from 5 s (60 irreducible k-points) to 34 s (2,046 irreducible k-points) on 4 vCPUs (Intel Xeon), summing to 57 s.", "BoltzTraP2, band interpolation and Boltzmann transport (12 atoms, 8 bands, 5,400 irreducible k-points): 3.2 min on 32 vCPUs (Intel Xeon).", "Together these used 2.8 vCPU-hours."]}}